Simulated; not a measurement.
{"material": "Fm-3m TaN(100) on Fm-3m Cs₂TeBr₆(100)", "family": "metals on semiconductors and insulators", "design": {"substrate": "Cs2TeBr6", "film": "TaN Fm-3m", "fit": 1}, "method": "One abrupt interface between two stoichiometric slabs in vacuum, at 0 K, with the film strained to the substrate. Indices are on the axes of each space group's standard setting. Each crystal was relaxed beforehand in r²SCAN+rVV10 in VASP. The learned potential PET-MAD ranked its faces and endings, and with D3 chose the arrangement, and but for magnetic metals and some other magnets set the film's thinning and inner displacements and each slab's far face, which DFT holds as they are. r²SCAN+rVV10 in our DFT code (PAW, 480 eV, dipole correction) relaxed up to 6 Å on each side of the interface, and the same atoms of each slab alone, for up to three pairs of endings. The values are those of the pair with the highest work of separation less the cost of its two cuts, which is the potential's less what the bare slabs gain in DFT. Band edges are those of the unstrained bulk crystals in HSE06, plus any spin–orbit shift from r²SCAN in VASP, lined up by the atoms' potentials in each slab's middle, and followed to the interface along any field there.", "check_against_measurements": {"summary": "The barriers were compared with published measurements on 249 pairs, whatever face was measured and with a pair's two barriers related by its measured gap, and were 0.45 eV off for electrons and 0.53 for holes (root mean square), with the largest misses on wide gaps. Their differences between two substrates under one metal beat predicting none, though for electrons only narrowly without the gaps of over 5 eV, but those between two metals on one substrate didn't: they were 0.44 eV off against 0.38, though 70% of those measured at 0.2 eV or more had the right sign. The works were compared with those of 62 pairs, mostly from liquid drops on ceramics or glass and then raised by 28% (the median by which the solid metals' calculated surface energies exceed their liquids' measured surface tensions), and were 0.76 J/m² too high on average, most of all on nitrides, SiC and diamond, and their differences were worse than predicting none (1.04 against 0.54 J/m²). The dipole is unchecked. Where two metals' barriers were calculated to differ by 0.65 eV or more, the measured difference was typically a third of that, so a ranking of metals is the calculation's, and may not hold in real contacts. The 25 electron barriers that were calculated at 0.6 eV or less, with 1.5 eV or more for holes, were 0.5 eV too low on average. About a fifth of the library was added after this comparison: most of its magnets, ordered alloys and semimetals, every crystal of over 24 atoms, and those with Pr, Nd or a noble gas. Eleven electron barriers with those metals, seven of them Cr's, were then 0.77 eV off, or 0.43 without Cr on BN, which was 2.2 eV too low. Three more were stopped unfinished.", "properties": {"electron barrier": {"bar": "missed, with an error in a change of substrate of 0.63 eV, against a bar of 0.40 and 1.31 for predicting no change", "least_change_taken_as_resolved": "0.65 eV"}, "hole barrier": {"bar": "missed, with an error in a change of substrate of 0.80 eV, against a bar of 0.40 and 1.71 for predicting no change", "least_change_taken_as_resolved": "0.8 eV"}}, "failed": {"a barrier's change between two metals on one substrate": "an error of 0.44 eV, against a bar of 0.40 and 0.38 for predicting no change", "work of separation": "an error in a change of 1.04 J/m², against a bar of 0.45 and 0.54 for predicting no change"}}, "known_limit": "Against measurements of liquid metals on crystals with a gap, this method's works of separation did worse than predicting no change. They are those of ideal, clean faces, and can be many times the measured ones, above all on diamond, SiC and nitrides. Our DFT code often warns that a k-mesh, which is shifted off Γ, lacks the crystal's symmetry. For 107 bulk crystals with that warning, the HSE06 gaps were within 0.1 eV of VASP's. Its effect on the slabs is untested.", "warnings": ["Nothing tests how far the two crystals would react in time, or whether this interface could be grown. Other faces, endings or oxygen contents can give very different values."], "caution": "Some of these results are doubtful; see the notes after them.", "substrate": {"formula": "Cs2TeBr6", "space_group": "Fm-3m", "lattice_lengths_A": [10.878, 10.878, 10.878], "face": "(100)", "cells_in_the_ending": 1, "outer_planes_before_relaxing": "CsBr, TeBr₄ at 2.7 Å (the cut goes through a plane of Cs₂Br₂, and leaves it partly filled, with CsBr)", "on_the_relaxed_bare_face": "each element's outermost atom lies at a depth of 0.0 Å for Br, 0.4 Å for Cs and 2.7 Å for Te", "hse06_gap_eV": 2.44, "r2scan_rvv10_gap_without_spin_orbit_coupling_eV": 2.11, "spin_orbit_coupling_included": true, "bare_ionisation_energy_eV": 5.44, "bare_electron_affinity_eV": 3.0}, "film": {"formula": "TaN", "space_group": "Fm-3m", "lattice_lengths_A": [4.389, 4.389, 4.389], "face": "(100)", "cells_in_the_ending": 1, "outer_planes_before_relaxing": "TaN, TaN at 2.2 Å", "on_the_relaxed_bare_face": "each element's outermost atom lies at a depth of 0.0 Å for N and 0.4 Å for Ta", "note": "The lattice lengths are the unstrained crystal's, and the bare levels the strained film's.", "bare_work_function_eV": 3.25}, "fit": "13 cells of TaN(100) on 2 of Cs₂TeBr₆(100), with [05-1] along [001], in 118.3 Å² and 228 atoms; the film is strained by −2.8% and −2.8% in the plane and +1.6% along its normal", "values": {"electron_barrier_eV": 0.88, "hole_barrier_eV": 1.56, "work_of_separation_J_per_m2": 0.27, "shortest_distance_across_A": 2.61, "interface_dipole_eV": -0.63}, "standard_errors": {}, "definitions": {"electron_barrier_eV": "The substrate's conduction edge less the Fermi level.", "hole_barrier_eV": "The Fermi level less the substrate's valence edge.", "work_of_separation_J_per_m2": "The energy to part the interface into two relaxed slabs, with the film still strained.", "shortest_distance_across_A": "The shortest distance between an atom of the substrate and one of the film.", "interface_dipole_eV": "How far joining raises the film's levels against the substrate's, from where a common vacuum level puts them."}, "search": ["the learned potential PET-MAD, with D3's dispersion, relaxed 32 placings, and has a work of separation of 0.32 J/m² for this one", "Cs₂TeBr₆ ends, before relaxing and in one cell of its face, in CsBr, TeBr₄ at 2.7 Å (the cut goes through a plane of Cs₂Br₂, and leaves it partly filled, with CsBr)", "TaN ends, before relaxing and in one cell of its face, in TaN, TaN at 2.2 Å"], "other_endings": [], "bonding": "shortest distance across 2.61 Å (Ta–Br, the film's atom first); contacts within 1.17 times their covalent radii and 0.7 Å of both atoms' shortest: Ta–Br 1.7 per nm² at 2.61–2.70 Å, N–Cs 0.8 per nm² at 3.56 Å, Ta–Cs 3.4 per nm² at 4.10–4.26 Å", "structure": {"cell_A": [[7.692, 7.692, 0.0], [-7.692, 7.692, 0.0], [0.0, 0.0, 50.4]], "symbols": "Cs Br Te Br Br Br Br Br Cs Cs Br Te Br Br Br Br Br Cs Cs Br Te Br Br Br Br Br Cs Cs Br Te Br Br Br Br Br Cs Cs Br Te Br Br Br Br Br Cs Cs Br Te Br Br Br Br Br Cs Cs Br Te Br Br Br Br Br Cs Cs Br Te Br Br Br Br Br Cs Ta N Ta N Ta N Ta N Ta N Ta N Ta N Ta N Ta N Ta N Ta N Ta N Ta N Ta N Ta N Ta N Ta N Ta N Ta N Ta N Ta N Ta N Ta N Ta N Ta N Ta N Ta N Ta N Ta N Ta N Ta N Ta N Ta N Ta N Ta N Ta N Ta N Ta N Ta N Ta N Ta N Ta N Ta N Ta N Ta N Ta N Ta N Ta N Ta N Ta N Ta N Ta N Ta N Ta N Ta N Ta N Ta N Ta N Ta N Ta N Ta N Ta N Ta N Ta N Ta N Ta N Ta N Ta N Ta N Ta N Ta N Ta N Ta N Ta N Ta N Ta N Ta N Ta N", "substrate_atoms": 72, "positions_from_the_learned_potential_A": [[-3.85, 7.69, 7.42], [3.85, 3.85, 6.98], [-3.84, 11.54, 9.73], [1.93, 5.76, 9.79], [-1.93, 9.61, 9.78], [-5.76, 9.62, 9.79], [-1.92, 13.46, 9.78], [-3.84, 11.54, 12.43], [0.01, 3.84, 12.48], [-3.84, 7.69, 12.53], [0.0, 15.38, 12.52], [0.0, 0.0, 15.24], [-1.92, 9.61, 15.24], [1.92, 5.77, 15.24], [-1.92, 13.46, 15.24], [1.92, 1.92, 15.24], [-7.69, 7.69, 17.95], [-3.85, 7.69, 17.96], [0.0, 3.85, 17.96], [3.85, 3.85, 17.96], [3.85, 3.85, 20.68], [1.93, 5.77, 20.68], [-1.93, 9.62, 20.68], [-5.77, 9.62, 20.68], [-1.93, 13.46, 20.68], [3.81, 3.88, 23.41], [-0.0, 3.84, 23.3], [-3.85, 7.69, 23.3], [7.64, 7.74, 23.51], [0.03, 15.35, 26.11], [-1.93, 9.64, 25.87], [1.89, 5.83, 26.2], [5.76, 5.8, 26.06], [-5.77, 9.58, 26.07], [-0.86, 8.12, 29.23], [-0.03, 3.85, 28.33], [3.85, 7.69, 7.42], [-3.85, 3.85, 6.98], [-3.84, 3.85, 9.73], [-5.76, 5.76, 9.79], [5.76, 9.61, 9.78], [1.93, 9.62, 9.79], [-1.92, 5.76, 9.78], [-3.84, 3.85, 12.43], [0.01, 11.53, 12.48], [3.85, 7.69, 12.53], [0.0, 7.69, 12.52], [-0.0, 7.69, 15.24], [-1.92, 1.92, 15.24], [1.92, 13.46, 15.24], [-1.92, 5.77, 15.24], [1.92, 9.61, 15.24], [0.0, 7.69, 17.95], [3.85, 7.69, 17.96], [0.0, 11.54, 17.96], [3.85, 11.54, 17.96], [3.85, 11.54, 20.68], [1.93, 13.46, 20.68], [5.77, 9.62, 20.68], [1.93, 9.62, 20.68], [-1.93, 5.77, 20.68], [3.87, 11.5, 23.41], [-0.0, 11.54, 23.24], [3.84, 7.69, 23.37], [0.05, 7.64, 23.51], [-0.05, 7.73, 26.12], [5.77, 9.55, 26.18], [1.89, 13.44, 25.88], [-1.95, 5.81, 26.05], [1.9, 9.59, 26.07], [-6.93, 7.27, 29.23], [-0.03, 11.54, 28.29], [-2.12, 6.52, 43.04], [-0.34, 5.34, 43.42], [-0.34, 5.35, 41.1], [-2.12, 6.53, 40.82], [-2.13, 6.53, 38.54], [-0.35, 5.35, 38.85], [-0.33, 5.34, 36.58], [-2.12, 6.52, 36.23], [-2.1, 6.55, 34.01], [-0.33, 5.34, 34.29], [-0.34, 5.32, 32.08], [-2.13, 6.48, 31.72], [0.25, 10.07, 43.04], [2.02, 8.89, 43.42], [2.03, 8.9, 41.1], [0.25, 10.08, 40.82], [0.24, 10.08, 38.54], [2.01, 8.9, 38.85], [2.02, 8.9, 36.58], [0.23, 10.08, 36.23], [0.22, 10.04, 34.0], [2.02, 8.9, 34.29], [2.02, 8.9, 32.06], [0.25, 10.1, 31.68], [-2.71, 9.48, 43.04], [-0.94, 8.3, 43.42], [-0.93, 8.31, 41.1], [-2.71, 9.49, 40.82], [-2.72, 9.49, 38.54], [-0.94, 8.31, 38.85], [-0.94, 8.3, 36.58], [-2.71, 9.49, 36.22], [-2.68, 9.46, 34.0], [-0.95, 8.3, 34.35], [-0.93, 8.28, 31.89], [-2.73, 9.49, 31.69], [-5.08, 5.93, 43.04], [-3.3, 4.75, 43.42], [-3.3, 4.76, 41.1], [-5.07, 5.94, 40.82], [-5.08, 5.94, 38.54], [-3.31, 4.76, 38.85], [-3.32, 4.76, 36.58], [-5.09, 5.94, 36.23], [-5.12, 5.95, 34.0], [-3.33, 4.79, 34.28], [-3.3, 4.72, 32.06], [-5.06, 5.91, 31.7], [-0.34, 13.03, 43.04], [1.43, 11.85, 43.42], [1.43, 11.86, 41.1], [-0.34, 13.04, 40.82], [-0.35, 13.04, 38.54], [1.42, 11.86, 38.85], [1.43, 11.84, 36.57], [-0.34, 13.03, 36.23], [-0.32, 13.06, 34.0], [1.42, 11.82, 34.28], [1.44, 11.83, 32.07], [-0.35, 12.99, 31.69], [4.39, 4.74, 43.04], [-1.53, 11.25, 43.42], [-1.52, 11.27, 41.1], [4.39, 4.76, 40.82], [4.38, 4.76, 38.54], [-1.54, 11.27, 38.85], [-1.54, 11.27, 36.57], [4.36, 4.76, 36.22], [4.36, 4.75, 34.01], [-1.53, 11.29, 34.28], [-1.54, 11.25, 32.07], [4.39, 4.74, 31.66], [1.43, 4.15, 43.04], [-4.49, 10.66, 43.42], [-4.48, 10.67, 41.1], [1.43, 4.17, 40.82], [1.42, 4.16, 38.54], [-4.49, 10.67, 38.85], [-4.48, 10.65, 36.58], [1.44, 4.14, 36.23], [1.45, 4.14, 34.0], [-4.47, 10.63, 34.28], [-4.49, 10.67, 32.06], [1.43, 4.15, 31.65], [-5.67, 8.89, 43.04], [-3.89, 7.7, 43.42], [-3.89, 7.72, 41.1], [-5.67, 8.9, 40.82], [-5.68, 8.9, 38.54], [-3.9, 7.72, 38.85], [-3.9, 7.71, 36.58], [-5.68, 8.9, 36.23], [-5.69, 8.87, 34.01], [-3.9, 7.71, 34.28], [-3.9, 7.7, 32.04], [-5.66, 8.92, 31.72], [6.76, 8.29, 43.04], [-6.85, 7.11, 43.42], [-6.85, 7.12, 41.1], [6.76, 8.31, 40.82], [6.75, 8.31, 38.54], [-6.86, 7.12, 38.85], [-6.86, 7.12, 36.58], [6.75, 8.29, 36.23], [6.78, 8.27, 34.01], [-6.86, 7.12, 34.34], [-6.86, 7.12, 31.9], [6.72, 8.32, 31.73], [3.8, 7.7, 43.04], [5.57, 6.52, 43.42], [5.58, 6.53, 41.1], [3.8, 7.72, 40.82], [3.79, 7.71, 38.54], [5.56, 6.53, 38.85], [5.57, 6.51, 36.58], [3.79, 7.71, 36.23], [3.8, 7.7, 34.02], [5.57, 6.52, 34.29], [5.57, 6.5, 32.06], [3.79, 7.7, 31.7], [0.84, 7.11, 43.04], [2.61, 5.93, 43.42], [2.62, 5.94, 41.1], [0.84, 7.13, 40.82], [0.83, 7.12, 38.54], [2.61, 5.94, 38.85], [2.59, 5.94, 36.58], [0.83, 7.13, 36.23], [0.8, 7.14, 34.01], [2.58, 5.96, 34.28], [2.63, 5.91, 32.07], [0.87, 7.08, 31.73], [-1.53, 3.56, 43.04], [0.25, 2.38, 43.42], [0.25, 2.39, 41.1], [-1.52, 3.58, 40.82], [-1.53, 3.57, 38.54], [0.24, 2.39, 38.85], [0.22, 2.39, 36.58], [-1.55, 3.58, 36.22], [-1.55, 3.58, 34.01], [0.23, 2.39, 34.3], [0.24, 2.39, 32.08], [-1.53, 3.55, 31.65], [3.21, 10.66, 43.04], [4.98, 9.48, 43.42], [4.98, 9.49, 41.1], [3.21, 10.68, 40.82], [3.2, 10.67, 38.54], [4.97, 9.49, 38.85], [4.99, 9.48, 36.58], [3.22, 10.67, 36.22], [3.23, 10.66, 34.01], [5.0, 9.46, 34.29], [4.96, 9.48, 32.07], [3.2, 10.66, 31.66]], "relaxed_positions_A": [[-3.85, 7.69, 7.42], [3.85, 3.85, 6.98], [-3.84, 11.54, 9.73], [1.93, 5.76, 9.79], [-1.93, 9.61, 9.78], [-5.76, 9.62, 9.79], [-1.92, 13.46, 9.78], [-3.84, 11.54, 12.43], [0.01, 3.84, 12.48], [-3.84, 7.69, 12.53], [0.0, 15.38, 12.52], [0.0, 0.0, 15.24], [-1.92, 9.61, 15.24], [1.92, 5.77, 15.24], [-1.92, 13.46, 15.24], [1.92, 1.92, 15.24], [-7.69, 7.69, 17.95], [-3.85, 7.69, 17.96], [0.0, 3.85, 17.96], [3.85, 3.85, 17.96], [3.85, 3.85, 20.68], [1.93, 5.77, 20.68], [-1.93, 9.62, 20.68], [-5.77, 9.62, 20.68], [-1.93, 13.46, 20.68], [3.84, 3.86, 23.4], [0.01, 4.0, 23.38], [-3.67, 7.69, 23.38], [7.68, 7.73, 23.55], [0.06, 15.34, 26.13], [-1.88, 9.63, 26.03], [1.99, 5.79, 26.24], [5.81, 5.78, 26.09], [-5.74, 9.57, 26.09], [-1.05, 8.22, 29.48], [-0.0, 3.88, 28.35], [3.85, 7.69, 7.42], [-3.85, 3.85, 6.98], [-3.84, 3.85, 9.73], [-5.76, 5.76, 9.79], [5.76, 9.61, 9.78], [1.93, 9.62, 9.79], [-1.92, 5.76, 9.78], [-3.84, 3.85, 12.43], [0.01, 11.53, 12.48], [3.85, 7.69, 12.53], [0.0, 7.69, 12.52], [0.0, 7.69, 15.24], [-1.92, 1.92, 15.24], [1.92, 13.46, 15.24], [-1.92, 5.77, 15.24], [1.92, 9.61, 15.24], [0.0, 7.69, 17.95], [3.85, 7.69, 17.96], [0.0, 11.54, 17.96], [3.85, 11.54, 17.96], [3.85, 11.54, 20.68], [1.93, 13.46, 20.68], [5.77, 9.62, 20.68], [1.93, 9.62, 20.68], [-1.93, 5.77, 20.68], [3.87, 11.52, 23.4], [0.02, 11.38, 23.34], [3.71, 7.69, 23.42], [0.04, 7.68, 23.14], [0.03, 7.71, 26.22], [5.8, 9.55, 26.18], [1.94, 13.44, 25.97], [-1.92, 5.79, 26.14], [1.98, 9.6, 26.21], [-7.11, 7.33, 29.37], [-0.01, 11.5, 28.38], [-2.24, 6.56, 43.44], [-0.46, 5.38, 43.82], [-0.46, 5.39, 41.49], [-2.23, 6.58, 41.22], [-2.24, 6.58, 38.94], [-0.47, 5.39, 39.24], [-0.44, 5.32, 36.88], [-2.25, 6.53, 36.59], [-2.19, 6.7, 34.24], [-0.48, 5.4, 34.41], [-0.46, 5.35, 32.21], [-2.27, 6.54, 32.0], [0.13, 10.11, 43.44], [1.9, 8.93, 43.82], [1.91, 8.94, 41.49], [0.13, 10.13, 41.22], [0.12, 10.13, 38.94], [1.9, 8.94, 39.24], [2.0, 8.93, 36.88], [0.11, 10.14, 36.63], [0.02, 10.01, 34.26], [1.88, 8.95, 34.42], [1.97, 8.96, 32.21], [0.12, 10.17, 32.03], [-2.83, 9.52, 43.44], [-1.05, 8.34, 43.82], [-1.05, 8.35, 41.49], [-2.83, 9.54, 41.22], [-2.84, 9.53, 38.94], [-1.06, 8.35, 39.24], [-1.03, 8.34, 37.0], [-2.87, 9.56, 36.59], [-2.74, 9.49, 34.25], [-1.08, 8.35, 34.94], [-1.06, 8.36, 32.09], [-2.9, 9.55, 31.98], [-5.2, 5.97, 43.44], [-3.42, 4.79, 43.82], [-3.42, 4.8, 41.49], [-5.19, 5.99, 41.22], [-5.2, 5.98, 38.94], [-3.43, 4.8, 39.24], [-3.37, 4.7, 36.92], [-5.16, 5.95, 36.58], [-5.3, 6.03, 34.24], [-3.44, 4.89, 34.34], [-3.39, 4.73, 32.17], [-5.15, 5.98, 31.95], [-0.46, 13.07, 43.44], [1.31, 11.89, 43.82], [1.32, 11.9, 41.49], [-0.46, 13.09, 41.22], [-0.47, 13.08, 38.94], [1.3, 11.9, 39.24], [1.42, 11.82, 36.94], [-0.45, 13.07, 36.63], [-0.36, 13.2, 34.25], [1.27, 11.84, 34.44], [1.4, 11.87, 32.27], [-0.47, 13.04, 32.01], [4.27, 4.79, 43.44], [-1.65, 11.3, 43.82], [-1.64, 11.31, 41.49], [4.27, 4.8, 41.22], [4.26, 4.8, 38.94], [-1.65, 11.31, 39.24], [-1.76, 11.39, 36.94], [4.24, 4.82, 36.24], [4.26, 4.79, 34.13], [-1.61, 11.38, 34.45], [-1.75, 11.34, 32.26], [4.25, 4.8, 31.65], [1.31, 4.2, 43.44], [-4.6, 10.71, 43.82], [-4.6, 10.72, 41.49], [1.32, 4.21, 41.22], [1.31, 4.21, 38.94], [-4.61, 10.72, 39.24], [-4.67, 10.82, 36.92], [1.32, 4.23, 36.24], [1.32, 4.21, 34.12], [-4.61, 10.64, 34.34], [-4.66, 10.79, 32.17], [1.28, 4.24, 31.64], [-5.79, 8.93, 43.44], [-4.01, 7.75, 43.82], [-4.01, 7.76, 41.49], [-5.78, 8.95, 41.22], [-5.79, 8.94, 38.94], [-4.02, 7.76, 39.24], [-4.02, 7.76, 36.97], [-5.79, 8.99, 36.58], [-5.85, 8.82, 34.23], [-4.02, 7.76, 34.55], [-4.03, 7.76, 32.32], [-5.78, 8.98, 31.98], [6.64, 8.34, 43.44], [-6.97, 7.16, 43.82], [-6.97, 7.17, 41.49], [6.64, 8.35, 41.22], [6.63, 8.35, 38.94], [-6.98, 7.17, 39.24], [-7.0, 7.18, 37.0], [6.61, 8.36, 36.5], [6.77, 8.26, 34.21], [-6.95, 7.17, 34.94], [-6.99, 7.17, 32.06], [6.6, 8.35, 31.98], [3.68, 7.75, 43.44], [5.45, 6.56, 43.82], [5.46, 6.58, 41.49], [3.68, 7.76, 41.22], [3.67, 7.76, 38.94], [5.45, 6.58, 39.24], [5.35, 6.59, 36.88], [3.68, 7.76, 36.25], [3.67, 7.77, 34.13], [5.46, 6.57, 34.4], [5.37, 6.55, 32.2], [3.67, 7.76, 31.73], [0.72, 7.16, 43.44], [2.5, 5.97, 43.82], [2.5, 5.98, 41.49], [0.72, 7.17, 41.22], [0.71, 7.17, 38.94], [2.49, 5.98, 39.24], [2.5, 5.99, 36.86], [0.74, 7.15, 36.51], [0.58, 7.26, 34.22], [2.43, 6.02, 34.31], [2.49, 5.96, 32.13], [0.74, 7.17, 31.98], [-1.65, 3.6, 43.44], [0.13, 2.42, 43.82], [0.13, 2.43, 41.49], [-1.64, 3.62, 41.22], [-1.65, 3.62, 38.94], [0.12, 2.43, 39.24], [0.09, 2.51, 36.88], [-1.66, 3.6, 36.24], [-1.68, 3.62, 34.12], [0.13, 2.43, 34.4], [0.11, 2.48, 32.2], [-1.64, 3.6, 31.65], [3.09, 10.71, 43.44], [4.86, 9.52, 43.82], [4.87, 9.53, 41.49], [3.09, 10.72, 41.22], [3.08, 10.72, 38.94], [4.85, 9.53, 39.24], [4.85, 9.53, 36.87], [3.12, 10.7, 36.24], [3.09, 10.73, 34.14], [4.93, 9.49, 34.31], [4.85, 9.56, 32.13], [3.09, 10.72, 31.65]], "largest_force_eV_per_A": 0.076}, "notes_on_the_results": {"warnings": ["Cs₂TeBr₆'s bare levels, and so the dipole, are those of its partly filled plane, and may be far from a real surface's. So may the line-up, where the crystals hardly bond.", "The joined cell has rearranged, moving an atom of Br in Cs₂TeBr₆ by 1.3 Å, and another search could end elsewhere."]}, "run_times": ["structure search with the learned potential PET-MAD and D3 (228 atoms): 449 s on 16 vCPUs (AMD EPYC).", "r²SCAN+rVV10 potentials and edges of a bulk crystal in our DFT code (9 atoms): 5 s on 16 vCPUs (AMD EPYC).", "HSE06 band edges of a bulk crystal in our DFT code (9 atoms): 14 s on 16 vCPUs (AMD EPYC).", "r²SCAN+rVV10 relaxation of a slab in our DFT code, 4 runs (72 to 228 atoms): 52 to 3,729 s each on 16 vCPUs (AMD EPYC).", "r²SCAN+rVV10 single point of a slab in our DFT code (228 atoms): 363 s on 60 vCPUs (AMD EPYC).", "r²SCAN+rVV10 single point of a slab in our DFT code, 2 runs (72 to 156 atoms): 155 to 295 s each on 16 vCPUs (AMD EPYC)."]}